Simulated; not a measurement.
{"formula": "Ba2CuZn2", "space_group": "C2/m", "property": "plasma frequency and Fermi velocity", "method": {"name": "r²SCAN", "program": "The DFT code and BoltzTraP2 26.3.1", "known_error": "In our tests on 28 metals, its plasma frequencies missed the measured ones by 13% in the median and were mostly too high, most of all in the magnets Fe and FeSn, at 1.7 and 2.6 times the measured."}, "notes": ["BoltzTraP2 interpolated the bands from 1411 irreducible k-points. The sums over the Fermi surface are at 300 K, without spin–orbit coupling. The plasma frequency is Drude's, unscreened. All electrons are taken to have one mean free path λ, which isn't calculated. Correlations that make electrons heavier are left out."], "structure": {"cell": {"a": 12.077, "b": 4.429, "c": 12.216, "beta": 113.12}, "sites": [["Ba", "4i", 0.0909, 0, 0.393], ["Ba", "4i", 0.3015, 0, 0.8614], ["Cu", "4i", 0.4278, 0, 0.1782], ["Zn", "4i", 0.04, 0, 0.9093], ["Zn", "4i", 0.3766, 0, 0.3653]], "relaxed_in": "r²SCAN", "starting_structure": "a guess, made by putting other elements into a known structure and scaling its cell"}, "values": {"plasma_frequency_eV": 2.76, "rms_fermi_velocity_1e5_m_per_s": 3.48, "resistivity_times_mean_free_path_1e-16_ohm_m2": 25.0, "lowest_plasma_frequency_eV": 2.26, "highest_plasma_frequency_eV": 3.03, "resistivity_times_mean_free_path_along_best_axis_1e-16_ohm_m2": 22.4, "resistivity_times_mean_free_path_along_worst_axis_1e-16_ohm_m2": 31.0}, "ground_state": {"method": "r²SCAN", "program": "dft", "energy_above_hull_meV_per_atom": 51, "magnetic_order": "none"}, "notes_on_the_results": {"notes": ["The plasma frequency is 3.03 eV along b, 2.92 at 17° from the normal to the ab plane and 2.26 at 17° from a, with a root mean square of 2.76. On their own k-mesh, these sums have 0.72 states per eV and atom at the Fermi level.", "The resistivity times λ is 22.4 × 10⁻¹⁶ Ω m² along b, 23.1 at 9° from [101] and 31.0 at 9° from [10−1], with a harmonic mean of 25.0."]}, "run_times": {"this_property": ["r²SCAN single point with band energies, 7 runs (10 atoms, 180 k-points): from 13 s (bands at 82 k-points) to 34 s (bands at 551 k-points) on 16 vCPUs (AMD EPYC), summing to 3.0 min.", "BoltzTraP2, band interpolation and Boltzmann transport, 4 runs (10 atoms): from 4 s (7 bands, 82 irreducible k-points) to 9 s (8 bands, 1,411 irreducible k-points) on 4 vCPUs (AMD EPYC), summing to 21 s.", "Together these used 50 vCPU-minutes."]}}